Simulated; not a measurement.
{"formula": "CmSeI", "space_group": "Pmmn", "property": "effective masses", "method": {"name": "r²SCAN+rVV10 without spin–orbit coupling or phonons, as the bare bands' conductivity masses, averaged over each edge's carriers at 300 K", "program": "The DFT code and BoltzTraP2 26.3.1", "known_error": "We have no test on magnets or on bands as narrow as its electrons', whose masses depend strongly on the functional, and whose real carriers often hop as small polarons."}, "notes": ["The layers lie in the ab plane.", "A carrier's mass is the harmonic mean over directions.", "The distance to the next band is the least at one k-point, among the states within 0.1 eV of the edge.", "The masses are averaged over magnetic domains.", "The moments are held in their order, which a real crystal may have lost at 300 K. Another order, even of nearly the same energy, can halve or double a heavy mass.", "In reality an actinide's 5f bands are much changed by spin–orbit coupling and by correlation, which are left out, so the figures for any edge that is made of them are only a rough guide.", "The remaining notes are on the crystal's structure and ground state.", "Nearly all the compounds of Cm from which the hull is built are copies of like elements' compounds, so a missing competing phase is likelier than usual.", "The gap in r²SCAN+rVV10 is typically 20 to 30% too narrow, by our tests.", "With spin–orbit coupling a gap in r²SCAN+rVV10 is usually too narrow, so it needn't be nearer the real one than the gap without.", "r²SCAN+rVV10 can choose the wrong magnetic order, or give one to a crystal that really has none."], "caution": "Some of these results are doubtful; see the notes after them.", "values": {"electron_mass_mₑ": 4.5, "electron_masses_by_direction_mₑ": {"along a": 2.5, "along b": 4.2, "along c": 44}, "electron_mass_within_layers_mₑ": 3.1, "electron_density_of_states_mass_mₑ": 7.7, "effective_density_of_conduction_states_at_300_K_per_cm3": 5.4e+20, "distance_to_the_next_conduction_band_of_its_spin_eV": 0.0, "hole_mass_mₑ": 0.69, "hole_masses_by_direction_mₑ": {"along b": 0.3, "along a": 1.3, "along c": 3.3}, "hole_mass_within_layers_mₑ": 0.49, "hole_density_of_states_mass_mₑ": 1.3, "effective_density_of_valence_states_at_300_K_per_cm3": 3.7e+19, "distance_to_the_next_valence_band_of_its_spin_eV": 0.02}, "structure": {"origin_choice": 2, "cell": {"a": 4.339, "b": 5.724, "c": 8.865}, "sites": [["Cm", "2a", 0.25, 0.25, 0.1324], ["Se", "2b", 0.25, 0.75, 0.0876], ["I", "2b", 0.25, 0.75, 0.6198]], "relaxed_in": "r²SCAN+rVV10", "starting_structure": "a guess, made by putting other elements into another crystal's structure, with its cell estimated from like compounds, by learned potentials and a fit to DFT's volumes"}, "ground_state": {"method": "r²SCAN+rVV10", "program": "dft", "energy_above_hull_meV_per_atom": 26, "magnetic_order": "antiferromagnetic"}, "notes_on_the_results": {"notes": ["HSE06 puts a band edge in another valley, so the masses may differ from these.", "The magnetic cell is twice as large as the crystal's primitive cell. That folds the bands, so the next band can be the same one, brought from another wavevector."]}, "run_times": {"this_property": ["r²SCAN+rVV10 single point with band energies, 7 runs (12 atoms, 108 k-points, spin-polarised): from 76 s (bands at 1 k-point) to 4.9 min (bands at 320 k-points) on 16 vCPUs, summing to 21 min.", "BoltzTraP2, band interpolation and Boltzmann transport (12 atoms, 32 bands, 807 irreducible k-points): 44 s on 4 vCPUs (AMD EPYC).", "Together these used 5.7 vCPU-hours."]}}